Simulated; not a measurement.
{"material": "C2/m As₂Te₃(201) on Fddd Sc₂Te₃(001)", "family": "junctions of semiconductors and insulators", "design": {"substrate": "Sc2Te3", "film": "As2Te3", "fit": 1}, "method": "One abrupt interface between two stoichiometric slabs in vacuum, at 0 K, with the film strained to the substrate. Indices are on the axes of each space group's standard setting. Each crystal was relaxed beforehand in r²SCAN+rVV10 in VASP. The learned potential PET-MAD ranked its faces and endings, and with D3 chose the arrangement, and but for magnetic metals and some other magnets set the film's thinning and inner displacements and each slab's far face, which DFT holds as they are. r²SCAN+rVV10 in our DFT code (PAW, 480 eV, dipole correction) relaxed up to 6 Å on each side of the interface, and the same atoms of each slab alone, for up to three pairs of endings. The values are those of the pair with the highest work of separation less the cost of its two cuts, which is the potential's less what the bare slabs gain in DFT. Band edges are those of the unstrained bulk crystals in HSE06, plus any spin–orbit shift from r²SCAN in VASP, lined up by the atoms' potentials in each slab's middle, and followed to the interface along any field there.", "check_against_measurements": {"summary": "The valence offsets were compared with published measurements on 103 pairs, whatever face was measured, and the conduction offsets on 40, many of them derived from measured gaps. They were 0.91 and 0.93 eV off (root mean square). Half of the valence offsets were within 0.38 eV, but 19 missed by over 1 eV, and the worst by 3.9 eV. Sorted afterwards, those with a face that is said to be made neutral by a partly filled plane, or with a warning of a field, did no better than predicting no change, and those with a gap of over 6 eV were about 1.2 eV off. The work and the dipole are unchecked. About a fifth of the library was added after this comparison: most of its magnets, ordered alloys and semimetals, every crystal of over 24 atoms, and those with Pr, Nd or a noble gas.", "properties": {"valence offset": {"bar": "missed, with a mean error in a change of 0.92 eV, against a bar of 0.35 and 1.76 for predicting no change", "least_change_taken_as_resolved": "0.95 eV"}, "conduction offset": {"bar": "missed, with a mean error in a change of 0.70 eV, against a bar of 0.35 and 1.42 for predicting no change", "least_change_taken_as_resolved": "0.95 eV"}}}, "known_limit": "Our DFT code often warns that a k-mesh, which is shifted off Γ, lacks the crystal's symmetry. For 107 bulk crystals with that warning, the HSE06 gaps were within 0.1 eV of VASP's. Its effect on the slabs is untested.", "warnings": ["Spin–orbit coupling may close or invert As₂Te₃'s gap, which these edges don't allow for, so they may be out by a few tenths of an eV.", "Nothing tests how far the two crystals would react in time, or whether this interface could be grown. Other faces, endings or oxygen contents can give very different values."], "caution": "Some of these results are doubtful; see the notes after them.", "substrate": {"formula": "Sc2Te3", "space_group": "Fddd", "lattice_lengths_A": [8.261, 11.688, 24.725], "face": "(001)", "cells_in_the_ending": 1, "outer_planes_before_relaxing": "ScTe₂, Sc₂Te₂ at 2.1 Å", "on_the_relaxed_bare_face": "each element's outermost atom lies at a depth of 0.0 Å for Te and 0.5 Å for Sc", "hse06_gap_eV": 0.33, "r2scan_rvv10_gap_without_spin_orbit_coupling_eV": 0.25, "spin_orbit_coupling_included": true, "bare_ionisation_energy_eV": 4.74, "bare_electron_affinity_eV": 4.41}, "film": {"formula": "As2Te3", "space_group": "C2/m", "lattice_lengths_A": [14.653, 4.022, 10.022], "face": "(201)", "cells_in_the_ending": 1, "outer_planes_before_relaxing": "Te, Te at 0.6 Å, AsTe at 1.3 Å, As at 1.9 Å", "on_the_relaxed_bare_face": "each element's outermost atom lies at a depth of 0.0 Å for Te and 1.5 Å for As", "note": "The lattice lengths are the unstrained crystal's, and the bare levels the strained film's.", "hse06_gap_eV": 0.67, "r2scan_rvv10_gap_without_spin_orbit_coupling_eV": 0.57, "spin_orbit_coupling_included": true, "bare_ionisation_energy_eV": 4.92, "bare_electron_affinity_eV": 4.25}, "fit": "3 cells of As₂Te₃(201) on 3 of Sc₂Te₃(001), with [010] along [010], in 144.8 Å² and 240 atoms; the film is strained by −3.1% and −3.8% in the plane and +3.8% along its normal", "values": {"valence_offset_eV": -0.67, "conduction_offset_eV": -0.34, "work_of_separation_J_per_m2": 0.31, "shortest_distance_across_A": 3.11, "interface_dipole_eV": -0.5, "alignment": "a broken gap (type III), with the lower conduction edge in As₂Te₃ and the higher valence edge in Sc₂Te₃"}, "standard_errors": {}, "definitions": {"valence_offset_eV": "The film's valence edge less the substrate's.", "conduction_offset_eV": "The film's conduction edge less the substrate's.", "work_of_separation_J_per_m2": "The energy to part the interface into two relaxed slabs, with the film still strained.", "shortest_distance_across_A": "The shortest distance between an atom of the substrate and one of the film.", "interface_dipole_eV": "How far joining raises the film's levels against the substrate's, from where a common vacuum level puts them."}, "search": ["the learned potential PET-MAD, with D3's dispersion, relaxed 32 placings, and has a work of separation of 0.33 J/m² for this one", "Sc₂Te₃ ends, before relaxing and in one cell of its face, in ScTe₂, Sc₂Te₂ at 2.1 Å", "As₂Te₃ ends, before relaxing and in one cell of its face, in Te, Te at 0.6 Å, AsTe at 1.3 Å, As at 1.9 Å"], "other_endings": [], "bonding": "shortest distance across 3.11 Å (Te–Sc, the film's atom first); contacts within 1.17 times their covalent radii and 0.7 Å of both atoms' shortest: Te–Sc 1.4 per nm² at 3.11–3.16 Å", "structure": {"cell_A": [[9.545, 6.746, 0.0], [-11.924, 6.746, 0.0], [0.0, 0.0, 60.48]], "symbols": "Te Te Sc Sc Te Te Sc Sc Te Te Te Te Sc Sc Te Te Sc Sc Te Te Te Te Sc Sc Te Te Sc Sc Te Te Te Te Sc Sc Te Te Sc Sc Te Te Te Te Sc Sc Te Te Sc Sc Te Te Te Te Sc Sc Te Te Sc Sc Te Te Te Te Sc Sc Te Te Sc Sc Te Te Te Te Sc Sc Te Te Sc Sc Te Te Te Te Sc Sc Te Te Sc Sc Te Te Te Te Sc Sc Te Te Sc Sc Te Te Te Te Sc Sc Te Te Sc Sc Te Te Te Te Sc Sc Te Te Sc Sc Te Te Te Te As Te As As Te As Te Te Te Te As Te As As Te As Te Te Te Te As Te As As Te As Te Te Te Te As Te As As Te As Te Te Te Te As Te As As Te As Te Te Te Te As Te As As Te As Te Te Te Te As Te As As Te As Te Te Te Te As Te As As Te As Te Te Te Te As Te As As Te As Te Te Te Te As Te As As Te As Te Te Te Te As Te As As Te As Te Te Te Te As Te As As Te As Te Te", "substrate_atoms": 120, "positions_from_the_learned_potential_A": [[-7.29, 4.97, 6.69], [-2.24, 8.52, 6.7], [0.01, 10.12, 7.24], [-1.19, 6.75, 8.74], [1.26, 8.33, 8.95], [-1.25, 11.91, 8.95], [-3.57, 10.12, 8.74], [0.01, 10.12, 10.93], [-2.37, 8.45, 10.86], [-7.16, 5.04, 10.86], [-1.19, 11.8, 12.94], [1.2, 8.43, 12.94], [-3.57, 10.12, 12.97], [0.0, 10.12, 14.99], [-7.17, 5.08, 15.0], [-2.36, 8.41, 15.0], [-2.38, 13.49, 15.01], [-3.57, 10.12, 17.03], [1.2, 8.43, 17.06], [-1.19, 11.81, 17.06], [-2.38, 8.43, 19.12], [-7.15, 5.06, 19.12], [-4.77, 6.75, 19.15], [-5.96, 3.37, 21.17], [-1.17, 11.78, 21.18], [1.18, 8.46, 21.18], [-8.35, 6.75, 21.19], [-0.0, 0.0, 23.21], [-7.15, 5.06, 23.24], [-2.38, 8.43, 23.24], [1.21, 8.42, 25.27], [-1.18, 11.83, 25.28], [-8.34, 6.75, 25.31], [2.38, 6.72, 27.37], [-2.45, 8.54, 27.22], [-7.14, 5.02, 27.4], [0.03, 10.1, 27.34], [-1.3, 6.89, 29.14], [-1.16, 11.85, 29.27], [1.13, 8.33, 29.39], [7.02, 4.97, 6.69], [-9.39, 8.52, 6.7], [4.77, 3.38, 7.24], [-8.35, 6.75, 8.74], [-5.9, 8.33, 8.95], [3.52, 5.17, 8.95], [1.19, 3.37, 8.74], [4.77, 3.38, 10.93], [2.4, 1.71, 10.86], [-4.77, 11.79, 10.86], [3.58, 5.06, 12.94], [-5.96, 8.43, 12.94], [1.19, 3.37, 12.97], [4.77, 3.37, 14.99], [7.14, 5.08, 15.0], [-9.52, 8.41, 15.0], [2.39, 6.75, 15.01], [1.19, 3.37, 17.03], [-5.96, 8.43, 17.06], [3.58, 5.06, 17.06], [2.39, 1.69, 19.12], [-4.77, 11.8, 19.12], [0.0, 0.0, 19.15], [-3.57, 10.12, 21.17], [3.6, 5.03, 21.18], [-5.98, 8.46, 21.18], [5.97, 6.75, 21.19], [2.39, 6.75, 23.21], [7.16, 5.06, 23.24], [-9.54, 8.43, 23.24], [-5.98, 8.42, 25.28], [3.57, 5.06, 25.26], [5.97, 6.75, 25.25], [-4.76, 6.7, 27.34], [2.34, 1.76, 27.36], [-4.73, 11.74, 27.26], [4.73, 3.42, 27.34], [-8.38, 6.8, 29.27], [3.7, 5.14, 29.46], [-6.01, 8.44, 29.27], [-0.14, 4.97, 6.69], [4.92, 8.52, 6.7], [-2.38, 3.38, 7.24], [5.97, 6.75, 8.74], [-1.13, 1.58, 8.95], [-3.64, 5.17, 8.95], [-5.96, 3.37, 8.74], [-2.38, 3.38, 10.93], [4.79, 8.45, 10.86], [-0.0, 5.04, 10.86], [-3.58, 5.06, 12.94], [-1.19, 1.69, 12.94], [-5.96, 3.37, 12.97], [-2.38, 3.37, 14.99], [-0.02, 5.08, 15.0], [4.79, 8.41, 15.0], [-4.77, 6.75, 15.01], [-5.96, 3.37, 17.03], [-1.19, 1.69, 17.06], [-3.58, 5.06, 17.06], [4.77, 8.43, 19.12], [0.0, 5.06, 19.12], [2.39, 6.75, 19.15], [1.19, 3.37, 21.17], [-3.56, 5.03, 21.18], [-1.21, 1.71, 21.18], [-1.19, 6.75, 21.19], [-4.77, 6.75, 23.21], [0.0, 5.06, 23.24], [4.78, 8.43, 23.24], [-1.2, 1.71, 25.25], [-3.56, 5.04, 25.26], [-1.18, 6.74, 25.28], [-0.03, 0.06, 27.34], [4.72, 8.51, 27.26], [0.01, 5.03, 27.37], [-2.36, 3.37, 27.37], [5.96, 6.76, 29.02], [-3.45, 5.08, 29.39], [-1.32, 1.61, 29.45], [5.39, 4.18, 53.79], [-6.15, 7.02, 53.24], [-2.23, 1.48, 52.39], [-2.52, 5.26, 52.48], [-7.53, 8.97, 51.92], [-4.17, 7.58, 51.32], [-0.35, 2.18, 50.62], [-3.88, 3.81, 50.65], [-5.52, 9.5, 49.99], [-5.2, 5.69, 49.38], [-1.83, 4.28, 47.97], [8.02, 7.2, 47.3], [-3.16, 6.17, 46.72], [-6.7, 7.74, 46.5], [-2.91, 2.42, 46.0], [3.64, 3.3, 45.4], [-4.5, 4.71, 44.89], [-4.86, 8.54, 44.67], [-0.93, 3.01, 44.1], [-6.2, 10.43, 43.44], [-5.99, 6.79, 42.07], [-2.5, 5.21, 41.41], [-7.32, 8.68, 40.82], [-2.12, 1.25, 40.61], [-3.89, 7.18, 40.11], [-3.71, 3.56, 39.51], [-5.48, 9.47, 38.99], [-0.28, 2.06, 38.77], [-5.09, 5.52, 38.21], [-1.62, 3.94, 37.55], [8.13, 7.11, 36.07], [-6.62, 7.8, 35.51], [-2.75, 2.19, 34.76], [-3.1, 6.06, 34.88], [3.91, 2.95, 34.14], [-4.68, 8.24, 33.6], [-0.9, 3.0, 32.98], [-4.4, 4.42, 33.21], [-6.01, 10.26, 32.29], [-5.7, 6.22, 31.8], [2.21, 1.93, 53.79], [0.21, 11.52, 53.24], [4.13, 5.98, 52.39], [3.84, 9.76, 52.48], [-10.72, 6.73, 51.92], [-7.35, 5.33, 51.32], [6.02, 6.68, 50.62], [2.48, 8.31, 50.65], [-8.7, 7.25, 49.99], [1.16, 10.18, 49.38], [4.53, 8.78, 47.97], [4.84, 4.95, 47.3], [-6.35, 3.92, 46.72], [-0.34, 12.23, 46.5], [3.45, 6.92, 46.0], [0.45, 1.05, 45.4], [1.86, 9.21, 44.89], [-8.04, 6.29, 44.67], [5.43, 7.51, 44.1], [-9.38, 8.18, 43.44], [0.37, 11.29, 42.07], [3.86, 9.71, 41.41], [-10.5, 6.43, 40.82], [4.25, 5.75, 40.61], [-7.07, 4.93, 40.11], [2.66, 8.05, 39.51], [-8.66, 7.22, 38.99], [6.09, 6.55, 38.77], [1.27, 10.02, 38.21], [4.74, 8.44, 37.55], [4.87, 4.8, 36.07], [-0.39, 12.2, 35.51], [3.6, 6.68, 34.75], [-6.28, 3.81, 35.0], [0.65, 0.65, 34.15], [-7.83, 6.0, 33.58], [5.46, 7.43, 32.93], [2.05, 8.98, 33.23], [-9.18, 7.9, 32.13], [0.81, 10.8, 31.81], [8.58, 6.43, 53.79], [-2.97, 9.27, 53.24], [0.95, 3.73, 52.39], [0.66, 7.51, 52.48], [-4.35, 11.22, 51.92], [-0.98, 9.83, 51.32], [2.83, 4.43, 50.62], [-0.7, 6.06, 50.65], [-2.34, 11.75, 49.99], [-2.02, 7.93, 49.38], [1.35, 6.53, 47.97], [1.66, 2.7, 47.3], [0.02, 8.42, 46.72], [-3.52, 9.99, 46.5], [0.27, 4.67, 46.0], [6.82, 5.54, 45.4], [-1.32, 6.96, 44.89], [-1.68, 10.79, 44.67], [2.25, 5.26, 44.1], [-3.02, 12.68, 43.44], [-2.81, 9.04, 42.07], [0.68, 7.46, 41.41], [-4.14, 10.93, 40.82], [1.06, 3.5, 40.61], [-0.71, 9.43, 40.11], [-0.52, 5.8, 39.51], [-2.3, 11.72, 38.99], [2.9, 4.3, 38.77], [-1.91, 7.77, 38.21], [1.56, 6.19, 37.55], [1.76, 2.54, 36.11], [-3.48, 9.97, 35.5], [0.44, 4.41, 34.85], [0.06, 8.3, 34.89], [7.08, 5.14, 34.16], [-1.44, 10.52, 33.6], [2.22, 5.2, 32.97], [-1.19, 6.74, 33.11], [-2.92, 12.45, 32.29], [-2.4, 8.45, 31.58]], "relaxed_positions_A": [[-7.29, 4.97, 6.69], [-2.24, 8.52, 6.7], [0.01, 10.12, 7.24], [-1.19, 6.75, 8.74], [1.26, 8.33, 8.95], [-1.25, 11.91, 8.95], [-3.57, 10.12, 8.74], [0.01, 10.12, 10.93], [-2.37, 8.45, 10.86], [-7.16, 5.04, 10.86], [-1.19, 11.8, 12.94], [1.2, 8.43, 12.94], [-3.57, 10.12, 12.97], [0.0, 10.12, 14.99], [-7.17, 5.08, 15.0], [-2.36, 8.41, 15.0], [-2.38, 13.49, 15.01], [-3.57, 10.12, 17.03], [1.2, 8.43, 17.06], [-1.19, 11.81, 17.06], [-2.38, 8.43, 19.12], [-7.15, 5.06, 19.12], [-4.77, 6.75, 19.15], [-5.96, 3.37, 21.17], [-1.17, 11.78, 21.18], [1.18, 8.46, 21.18], [-8.35, 6.75, 21.19], [0.0, 0.0, 23.21], [-7.15, 5.06, 23.24], [-2.38, 8.43, 23.24], [1.2, 8.41, 25.28], [-1.18, 11.83, 25.29], [-8.34, 6.74, 25.3], [2.38, 6.71, 27.37], [-2.45, 8.53, 27.24], [-7.14, 5.03, 27.42], [0.04, 10.1, 27.35], [-1.28, 6.88, 29.15], [-1.16, 11.85, 29.27], [1.13, 8.32, 29.39], [7.02, 4.97, 6.69], [-9.39, 8.52, 6.7], [4.77, 3.38, 7.24], [-8.35, 6.75, 8.74], [-5.9, 8.33, 8.95], [3.52, 5.17, 8.95], [1.19, 3.37, 8.74], [4.77, 3.38, 10.93], [2.4, 1.71, 10.86], [-4.77, 11.79, 10.86], [3.58, 5.06, 12.94], [-5.96, 8.43, 12.94], [1.19, 3.37, 12.97], [4.77, 3.37, 14.99], [7.14, 5.08, 15.0], [-9.52, 8.41, 15.0], [2.39, 6.75, 15.01], [1.19, 3.37, 17.03], [-5.96, 8.43, 17.06], [3.58, 5.06, 17.06], [2.39, 1.69, 19.12], [-4.77, 11.8, 19.12], [0.0, 0.0, 19.15], [-3.57, 10.12, 21.17], [3.6, 5.03, 21.18], [-5.98, 8.46, 21.18], [5.97, 6.75, 21.19], [2.39, 6.75, 23.21], [7.16, 5.06, 23.24], [-9.54, 8.43, 23.24], [-5.98, 8.42, 25.28], [3.58, 5.06, 25.26], [5.96, 6.75, 25.25], [-4.76, 6.7, 27.33], [2.34, 1.77, 27.36], [-4.73, 11.74, 27.28], [4.74, 3.41, 27.34], [-8.39, 6.81, 29.29], [3.7, 5.14, 29.47], [-6.02, 8.43, 29.27], [-0.14, 4.97, 6.69], [4.92, 8.52, 6.7], [-2.38, 3.38, 7.24], [5.97, 6.75, 8.74], [-1.13, 1.58, 8.95], [-3.64, 5.17, 8.95], [-5.96, 3.37, 8.74], [-2.38, 3.38, 10.93], [4.79, 8.45, 10.86], [-0.0, 5.04, 10.86], [-3.58, 5.06, 12.94], [-1.19, 1.69, 12.94], [-5.96, 3.37, 12.97], [-2.38, 3.37, 14.99], [-0.02, 5.08, 15.0], [4.79, 8.41, 15.0], [-4.77, 6.75, 15.01], [-5.96, 3.37, 17.03], [-1.19, 1.69, 17.06], [-3.58, 5.06, 17.06], [4.77, 8.43, 19.12], [0.0, 5.06, 19.12], [2.39, 6.75, 19.15], [1.19, 3.37, 21.17], [-3.56, 5.03, 21.18], [-1.21, 1.71, 21.18], [-1.19, 6.75, 21.19], [-4.77, 6.75, 23.21], [0.0, 5.06, 23.24], [4.78, 8.43, 23.24], [-1.21, 1.7, 25.26], [-3.55, 5.04, 25.27], [-1.18, 6.74, 25.28], [-0.02, 0.06, 27.33], [4.73, 8.51, 27.27], [0.01, 5.03, 27.37], [-2.36, 3.37, 27.39], [5.96, 6.76, 29.04], [-3.45, 5.07, 29.39], [-1.31, 1.61, 29.46], [5.38, 4.21, 53.85], [-6.16, 7.04, 53.3], [-2.24, 1.5, 52.45], [-2.54, 5.28, 52.54], [-7.55, 9.0, 51.98], [-4.18, 7.6, 51.38], [-0.36, 2.21, 50.68], [-3.89, 3.83, 50.71], [-5.53, 9.52, 50.05], [-5.21, 5.71, 49.44], [-1.84, 4.31, 48.03], [8.01, 7.22, 47.36], [-3.17, 6.19, 46.78], [-6.71, 7.76, 46.56], [-2.92, 2.44, 46.06], [3.62, 3.32, 45.46], [-4.51, 4.74, 44.95], [-4.87, 8.56, 44.73], [-0.95, 3.03, 44.16], [-6.21, 10.45, 43.5], [-6.0, 6.82, 42.13], [-2.51, 5.23, 41.47], [-7.33, 8.7, 40.88], [-2.13, 1.27, 40.67], [-3.9, 7.2, 40.17], [-3.72, 3.58, 39.57], [-5.49, 9.5, 39.05], [-0.29, 2.08, 38.83], [-5.1, 5.54, 38.27], [-1.63, 3.97, 37.61], [8.14, 7.08, 36.09], [-6.62, 7.77, 35.52], [-2.75, 2.19, 34.8], [-3.12, 6.15, 34.94], [3.92, 2.98, 34.2], [-4.7, 8.26, 33.62], [-0.86, 2.96, 33.07], [-4.43, 4.47, 33.31], [-6.04, 10.26, 32.33], [-5.69, 6.23, 31.83], [2.2, 1.96, 53.85], [0.2, 11.54, 53.3], [4.12, 6.0, 52.45], [3.83, 9.78, 52.54], [-10.73, 6.75, 51.98], [-7.36, 5.36, 51.38], [6.0, 6.7, 50.68], [2.47, 8.33, 50.71], [-8.71, 7.27, 50.05], [1.15, 10.21, 49.44], [4.52, 8.8, 48.03], [4.83, 4.97, 47.36], [-6.36, 3.95, 46.78], [-0.35, 12.26, 46.56], [3.44, 6.94, 46.06], [0.44, 1.07, 45.46], [1.85, 9.23, 44.95], [-8.05, 6.32, 44.73], [5.42, 7.53, 44.16], [-9.4, 8.2, 43.5], [0.36, 11.31, 42.13], [3.85, 9.73, 41.47], [-10.52, 6.45, 40.88], [4.23, 5.77, 40.67], [-7.08, 4.95, 40.17], [2.65, 8.08, 39.57], [-8.67, 7.25, 39.05], [6.08, 6.58, 38.83], [1.26, 10.04, 38.27], [4.73, 8.46, 37.61], [4.9, 4.79, 36.09], [-0.36, 12.19, 35.52], [3.61, 6.68, 34.79], [-6.37, 3.94, 35.06], [0.64, 0.66, 34.2], [-7.85, 6.02, 33.57], [5.48, 7.4, 32.97], [2.03, 9.03, 33.32], [-9.2, 7.93, 32.13], [0.78, 10.8, 31.83], [8.56, 6.45, 53.85], [-2.98, 9.29, 53.3], [0.94, 3.75, 52.45], [0.65, 7.53, 52.54], [-4.36, 11.25, 51.98], [-0.99, 9.85, 51.38], [2.82, 4.45, 50.68], [-0.71, 6.08, 50.71], [-2.35, 11.77, 50.05], [-2.03, 7.96, 49.44], [1.34, 6.56, 48.03], [1.65, 2.72, 47.36], [0.01, 8.44, 46.78], [-3.53, 10.01, 46.56], [0.26, 4.69, 46.06], [6.81, 5.57, 45.46], [-1.33, 6.99, 44.95], [-1.69, 10.81, 44.73], [2.24, 5.28, 44.16], [-3.03, 12.7, 43.5], [-2.82, 9.06, 42.13], [0.67, 7.48, 41.47], [-4.15, 10.95, 40.88], [1.05, 3.52, 40.67], [-0.72, 9.45, 40.17], [-0.53, 5.83, 39.57], [-2.31, 11.74, 39.05], [2.89, 4.33, 38.83], [-1.92, 7.79, 38.27], [1.55, 6.22, 37.61], [1.79, 2.5, 36.17], [-3.47, 9.96, 35.52], [0.45, 4.4, 34.95], [0.0, 8.36, 34.94], [7.07, 5.16, 34.17], [-1.46, 10.55, 33.62], [2.24, 5.15, 33.07], [-1.21, 6.76, 33.14], [-2.9, 12.48, 32.33], [-2.41, 8.45, 31.6]], "largest_force_eV_per_A": 0.029}, "notes_on_the_results": {"warnings": ["r²SCAN all but closes Sc₂Te₃'s gap, so its edges are less sure.", "The gap is broken only by edges that were corrected afterwards, with no charge allowed to follow.", "In the joined cell, through much of the slab of As₂Te₃, some distances between neighbours have changed by about 0.3 Å beyond any strain, so it may no longer have the structure that is named."]}, "run_times": ["structure search with the learned potential PET-MAD and D3 (240 atoms): 344 s on 16 vCPUs (AMD EPYC).", "r²SCAN+rVV10 potentials and edges of a bulk crystal in our DFT code, 2 runs (10 to 20 atoms): 6 to 26 s each on 16 vCPUs (AMD EPYC, Intel Xeon).", "HSE06 band edges of a bulk crystal in our DFT code (20 atoms): 36 s on 60 vCPUs (AMD EPYC).", "HSE06 band edges of a bulk crystal in our DFT code (10 atoms): 19 s on 16 vCPUs (AMD EPYC).", "r²SCAN+rVV10 relaxation of a slab in our DFT code (240 atoms): 627 s on 60 vCPUs (Intel Xeon).", "r²SCAN+rVV10 single point of a slab in our DFT code (240 atoms): 617 s on 60 vCPUs (Intel Xeon).", "r²SCAN+rVV10 relaxation of a slab in our DFT code, 2 runs (120 atoms): 216 to 448 s each on 16 vCPUs (Intel Xeon).", "r²SCAN+rVV10 single point of a slab in our DFT code, 2 runs (120 atoms): 93 to 250 s each on 16 vCPUs (AMD EPYC, Intel Xeon).", "r²SCAN+rVV10 relaxation of a slab in our DFT code, with no result as it stopped with an error, 2 runs: 683 to 777 s each on 16 vCPUs (Intel Xeon).", "r²SCAN+rVV10 single point of a slab in our DFT code, with no result as it stopped with an error, 2 runs: 553 to 583 s each on 16 vCPUs (Intel Xeon)."]}